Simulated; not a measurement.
{"material": "R-3m Ca₂PI(10-14) on F-43m YNiBi(110)", "family": "junctions of semiconductors and insulators", "design": {"substrate": "YNiBi", "film": "Ca2PI", "fit": 1}, "method": "One abrupt interface between two stoichiometric slabs in vacuum, at 0 K, with the film strained to the substrate. Indices are on the axes of each space group's standard setting. Each crystal was relaxed beforehand in r²SCAN+rVV10 in VASP. The learned potential PET-MAD ranked its faces and endings, and with D3 chose the arrangement, and but for magnetic metals and some other magnets set the film's thinning and inner displacements and each slab's far face, which DFT holds as they are. r²SCAN+rVV10 in our DFT code (PAW, 480 eV, dipole correction) relaxed up to 6 Å on each side of the interface, and the same atoms of each slab alone, for up to three pairs of endings. The values are those of the pair with the highest work of separation less the cost of its two cuts, which is the potential's less what the bare slabs gain in DFT. Band edges are those of the unstrained bulk crystals in HSE06, plus any spin–orbit shift from r²SCAN in VASP, lined up by the atoms' potentials in each slab's middle, and followed to the interface along any field there.", "check_against_measurements": {"summary": "The valence offsets were compared with published measurements on 103 pairs, whatever face was measured, and the conduction offsets on 40, many of them derived from measured gaps. They were 0.91 and 0.93 eV off (root mean square). Half of the valence offsets were within 0.38 eV, but 19 missed by over 1 eV, and the worst by 3.9 eV. Sorted afterwards, those with a face that is said to be made neutral by a partly filled plane, or with a warning of a field, did no better than predicting no change, and those with a gap of over 6 eV were about 1.2 eV off. The work and the dipole are unchecked. About a fifth of the library was added after this comparison: most of its magnets, ordered alloys and semimetals, every crystal of over 24 atoms, and those with Pr, Nd or a noble gas.", "properties": {"valence offset": {"bar": "missed, with a mean error in a change of 0.92 eV, against a bar of 0.35 and 1.76 for predicting no change", "least_change_taken_as_resolved": "0.95 eV"}, "conduction offset": {"bar": "missed, with a mean error in a change of 0.70 eV, against a bar of 0.35 and 1.42 for predicting no change", "least_change_taken_as_resolved": "0.95 eV"}}}, "known_limit": "Our DFT code often warns that a k-mesh, which is shifted off Γ, lacks the crystal's symmetry. For 107 bulk crystals with that warning, the HSE06 gaps were within 0.1 eV of VASP's. Its effect on the slabs is untested.", "warnings": ["Spin–orbit coupling may close or invert YNiBi's gap, which these edges don't allow for, so they may be out by a few tenths of an eV.", "Nothing tests how far the two crystals would react in time, or whether this interface could be grown. Other faces, endings or oxygen contents can give very different values."], "caution": "Some of these results are doubtful; see the notes after them.", "substrate": {"formula": "YNiBi", "space_group": "F-43m", "lattice_lengths_A": [6.427, 6.427, 6.427], "face": "(110)", "cells_in_the_ending": 1, "outer_planes_before_relaxing": "YNiBi, YNiBi at 2.3 Å", "on_the_relaxed_bare_face": "each element's outermost atom lies at a depth of 0.0 Å for Bi, 0.2 Å for Y and 0.4 Å for Ni", "hse06_gap_eV": 0.22, "r2scan_rvv10_gap_without_spin_orbit_coupling_eV": 0.3, "spin_orbit_coupling_included": true, "bare_ionisation_energy_eV": 3.68, "bare_electron_affinity_eV": 3.46}, "film": {"formula": "Ca2PI", "space_group": "R-3m", "lattice_lengths_A": [4.289, 4.289, 22.14], "face": "(10-14)", "cells_in_the_ending": 1, "outer_planes_before_relaxing": "CaPI, Ca at 0.5 Å", "on_the_relaxed_bare_face": "each element's outermost atom lies at a depth of 0.0 Å for I, 0.1 Å for Ca and 0.1 Å for P", "note": "The lattice lengths are the unstrained crystal's, and the bare levels the strained film's.", "hse06_gap_eV": 2.32, "r2scan_rvv10_gap_without_spin_orbit_coupling_eV": 1.91, "spin_orbit_coupling_included": true, "bare_ionisation_energy_eV": 4.45, "bare_electron_affinity_eV": 2.12}, "fit": "3 cells of Ca₂PI(10-14) on 4 of YNiBi(110), with [20-2-1] along [1-10], in 116.8 Å² and 192 atoms; the film is strained by +2.3% and −0.1% in the plane and −0.3% along its normal", "values": {"valence_offset_eV": -1.47, "conduction_offset_eV": 0.64, "work_of_separation_J_per_m2": 0.73, "shortest_distance_across_A": 2.75, "interface_dipole_eV": -0.7, "alignment": "straddling (type I), with the lower conduction edge in YNiBi and the higher valence edge in YNiBi"}, "standard_errors": {}, "definitions": {"valence_offset_eV": "The film's valence edge less the substrate's.", "conduction_offset_eV": "The film's conduction edge less the substrate's.", "work_of_separation_J_per_m2": "The energy to part the interface into two relaxed slabs, with the film still strained.", "shortest_distance_across_A": "The shortest distance between an atom of the substrate and one of the film.", "interface_dipole_eV": "How far joining raises the film's levels against the substrate's, from where a common vacuum level puts them."}, "search": ["the learned potential PET-MAD, with D3's dispersion, relaxed 32 placings, and has a work of separation of 0.77 J/m² for this one", "YNiBi ends, before relaxing and in one cell of its face, in YNiBi, YNiBi at 2.3 Å", "Ca₂PI ends, before relaxing and in one cell of its face, in CaPI, Ca at 0.5 Å"], "other_endings": [], "bonding": "shortest distance across 2.75 Å (P–Y, the film's atom first); contacts within 1.17 times their covalent radii and 0.7 Å of both atoms' shortest: P–Y 2.6 per nm² at 2.75–3.23 Å, Ca–Ni 2.6 per nm² at 2.86–3.29 Å, I–Y 1.7 per nm² at 3.16–3.75 Å, Ca–Bi 4.3 per nm² at 3.25–3.65 Å, Ca–Y 2.6 per nm² at 3.49–3.90 Å", "structure": {"cell_A": [[9.09, 0.0, 0.0], [0.0, 12.855, 0.0], [0.0, 0.0, 53.76]], "symbols": "Y Ni Bi Y Ni Bi Y Ni Bi Y Ni Bi Y Ni Bi Y Ni Bi Y Ni Bi Y Ni Bi Y Ni Bi Y Ni Bi Y Ni Bi Y Ni Bi Y Ni Bi Y Ni Bi Y Ni Bi Y Ni Bi Y Ni Bi Y Ni Bi Y Ni Bi Y Ni Bi Y Ni Bi Y Ni Bi Y Ni Bi Y Ni Bi Y Ni Bi Y Ni Bi Y Ni Bi Y Ni Bi Y Ni Bi Y Ni Bi Y Ni Bi Y Ni Bi Y Ni Bi Y Ni Bi Y Ni Bi Y Ni Bi Y Ni Bi Y Ni Bi Y Ni Bi Y Ni Bi Ca P I Ca Ca P I Ca Ca P I Ca Ca P I Ca Ca P I Ca Ca P I Ca Ca P I Ca Ca P I Ca Ca P I Ca Ca P I Ca Ca P I Ca Ca P I Ca Ca P I Ca Ca P I Ca Ca P I Ca Ca P I Ca Ca P I Ca Ca P I Ca", "substrate_atoms": 120, "positions_from_the_learned_potential_A": [[2.27, 3.21, 7.55], [9.09, 1.53, 7.71], [2.27, 0.04, 7.38], [9.09, 12.85, 9.77], [2.27, 4.82, 9.76], [9.09, 3.23, 9.79], [2.27, 3.21, 12.07], [0.0, 1.61, 12.07], [2.27, 0.0, 12.07], [0.0, 0.0, 14.34], [2.27, 4.82, 14.34], [0.0, 3.21, 14.34], [2.27, 3.21, 16.61], [0.0, 1.61, 16.61], [2.27, 0.0, 16.61], [0.0, 0.0, 18.88], [2.27, 4.82, 18.88], [0.0, 3.21, 18.88], [2.27, 3.21, 21.16], [0.0, 1.61, 21.16], [2.27, 0.0, 21.16], [0.01, 0.0, 23.45], [2.27, 4.82, 23.4], [0.0, 3.21, 23.44], [2.29, 3.21, 25.66], [0.01, 1.59, 25.81], [2.26, 0.03, 25.77], [0.03, 12.81, 28.25], [2.29, 4.82, 27.74], [0.02, 3.33, 28.01], [2.27, 9.63, 7.55], [9.09, 7.96, 7.71], [2.27, 6.47, 7.38], [9.09, 6.43, 9.77], [2.27, 11.25, 9.76], [9.09, 9.66, 9.79], [2.27, 9.64, 12.07], [0.0, 8.03, 12.07], [2.27, 6.43, 12.07], [0.0, 6.43, 14.34], [2.27, 11.25, 14.34], [0.0, 9.64, 14.34], [2.27, 9.64, 16.61], [0.0, 8.03, 16.61], [2.27, 6.43, 16.61], [0.0, 6.43, 18.88], [2.27, 11.25, 18.88], [0.0, 9.64, 18.88], [2.27, 9.64, 21.16], [0.0, 8.03, 21.16], [2.27, 6.43, 21.16], [0.0, 6.42, 23.4], [2.27, 11.26, 23.44], [0.0, 9.64, 23.42], [2.28, 9.67, 25.74], [9.09, 8.05, 25.65], [2.25, 6.47, 25.68], [0.02, 6.51, 28.1], [2.31, 11.31, 27.99], [9.06, 9.65, 27.9], [6.81, 3.21, 7.55], [4.54, 1.53, 7.71], [6.82, 0.04, 7.38], [4.54, 12.85, 9.77], [6.82, 4.82, 9.76], [4.54, 3.23, 9.79], [6.82, 3.21, 12.07], [4.54, 1.61, 12.07], [6.82, 0.0, 12.07], [4.54, 0.0, 14.34], [6.82, 4.82, 14.34], [4.54, 3.21, 14.34], [6.82, 3.21, 16.61], [4.54, 1.61, 16.61], [6.82, 0.0, 16.61], [4.54, 0.0, 18.88], [6.82, 4.82, 18.88], [4.54, 3.21, 18.88], [6.82, 3.21, 21.16], [4.54, 1.61, 21.16], [6.82, 0.0, 21.16], [4.55, 12.84, 23.44], [6.82, 4.82, 23.41], [4.55, 3.2, 23.41], [6.81, 3.21, 25.68], [4.55, 1.58, 25.7], [6.85, 0.03, 25.75], [4.58, 12.85, 27.99], [6.83, 4.78, 27.79], [4.55, 3.28, 27.94], [6.81, 9.63, 7.55], [4.54, 7.96, 7.71], [6.82, 6.47, 7.38], [4.54, 6.43, 9.77], [6.82, 11.25, 9.76], [4.54, 9.66, 9.79], [6.82, 9.64, 12.07], [4.54, 8.03, 12.07], [6.82, 6.43, 12.07], [4.54, 6.43, 14.34], [6.82, 11.25, 14.34], [4.54, 9.64, 14.34], [6.82, 9.64, 16.61], [4.54, 8.03, 16.61], [6.82, 6.43, 16.61], [4.54, 6.43, 18.88], [6.82, 11.25, 18.88], [4.54, 9.64, 18.88], [6.82, 9.64, 21.16], [4.54, 8.03, 21.16], [6.82, 6.43, 21.16], [4.55, 6.42, 23.42], [6.83, 11.26, 23.43], [4.54, 9.64, 23.43], [6.8, 9.66, 25.71], [4.54, 8.03, 25.68], [6.85, 6.45, 25.69], [4.58, 6.42, 27.95], [6.83, 11.29, 27.89], [4.55, 9.62, 27.98], [6.08, 2.4, 46.34], [7.85, 0.25, 46.26], [3.37, 0.25, 46.38], [0.64, 10.97, 46.04], [8.12, 0.25, 43.43], [0.92, 2.4, 43.22], [5.45, 2.39, 43.19], [2.8, 0.25, 43.03], [1.14, 2.39, 40.4], [3.03, 0.25, 40.16], [7.57, 0.25, 40.16], [4.91, 10.96, 39.93], [3.26, 0.25, 37.32], [5.14, 2.39, 37.09], [0.6, 2.39, 37.09], [7.03, 0.25, 36.85], [5.38, 2.4, 34.32], [7.28, 0.26, 34.07], [2.58, 0.28, 34.16], [0.05, 10.94, 33.8], [7.24, 0.15, 31.3], [0.23, 11.13, 30.95], [4.72, 11.05, 31.32], [2.2, 0.17, 31.03], [6.08, 6.68, 46.34], [7.85, 4.54, 46.26], [3.37, 4.54, 46.38], [0.64, 2.4, 46.04], [8.12, 4.54, 43.43], [0.92, 6.68, 43.22], [5.45, 6.68, 43.19], [2.8, 4.54, 43.03], [1.14, 6.68, 40.4], [3.03, 4.53, 40.16], [7.57, 4.53, 40.16], [4.91, 2.39, 39.93], [3.26, 4.54, 37.32], [5.14, 6.68, 37.09], [0.6, 6.68, 37.09], [7.03, 4.53, 36.85], [5.37, 6.69, 34.25], [7.24, 4.53, 33.9], [2.61, 4.5, 33.95], [9.09, 2.42, 33.76], [7.35, 4.5, 30.93], [0.17, 2.15, 30.62], [4.72, 2.22, 31.34], [2.13, 4.42, 30.54], [6.08, 10.97, 46.34], [7.85, 8.82, 46.26], [3.37, 8.82, 46.38], [0.64, 6.68, 46.04], [8.12, 8.82, 43.43], [0.92, 10.96, 43.22], [5.45, 10.96, 43.19], [2.8, 8.82, 43.03], [1.14, 10.96, 40.4], [3.03, 8.82, 40.16], [7.57, 8.82, 40.16], [4.91, 6.67, 39.93], [3.26, 8.82, 37.32], [5.14, 10.96, 37.09], [0.6, 10.96, 37.09], [7.03, 8.82, 36.85], [5.39, 10.94, 34.32], [7.25, 8.81, 33.92], [2.66, 8.79, 33.99], [0.03, 6.68, 33.68], [7.46, 8.93, 30.97], [0.28, 6.66, 30.84], [4.71, 6.62, 31.08], [2.07, 9.04, 30.34]], "relaxed_positions_A": [[2.27, 3.21, 7.55], [9.09, 1.53, 7.71], [2.27, 0.04, 7.38], [9.09, 12.85, 9.77], [2.27, 4.82, 9.76], [9.09, 3.23, 9.79], [2.27, 3.21, 12.07], [0.0, 1.61, 12.07], [2.27, 0.0, 12.07], [0.0, 0.0, 14.34], [2.27, 4.82, 14.34], [0.0, 3.21, 14.34], [2.27, 3.21, 16.61], [0.0, 1.61, 16.61], [2.27, 0.0, 16.61], [0.0, 0.0, 18.88], [2.27, 4.82, 18.88], [0.0, 3.21, 18.88], [2.27, 3.21, 21.16], [0.0, 1.61, 21.16], [2.27, 0.0, 21.16], [0.0, 0.0, 23.47], [2.27, 4.82, 23.4], [-0.01, 3.21, 23.44], [2.3, 3.21, 25.66], [0.0, 1.6, 25.83], [2.23, 0.03, 25.77], [0.06, 12.77, 28.36], [2.26, 4.83, 27.73], [0.01, 3.37, 27.94], [2.27, 9.63, 7.55], [9.09, 7.96, 7.71], [2.27, 6.47, 7.38], [9.09, 6.43, 9.77], [2.27, 11.25, 9.76], [9.09, 9.66, 9.79], [2.27, 9.64, 12.07], [0.0, 8.03, 12.07], [2.27, 6.43, 12.07], [0.0, 6.43, 14.34], [2.27, 11.25, 14.34], [0.0, 9.64, 14.34], [2.27, 9.64, 16.61], [0.0, 8.03, 16.61], [2.27, 6.43, 16.61], [0.0, 6.43, 18.88], [2.27, 11.25, 18.88], [0.0, 9.64, 18.88], [2.27, 9.64, 21.16], [0.0, 8.03, 21.16], [2.27, 6.43, 21.16], [-0.0, 6.42, 23.41], [2.27, 11.27, 23.43], [-0.0, 9.64, 23.42], [2.27, 9.67, 25.7], [9.08, 8.04, 25.63], [2.24, 6.48, 25.66], [0.02, 6.51, 28.08], [2.28, 11.27, 27.93], [9.06, 9.63, 27.89], [6.81, 3.21, 7.55], [4.54, 1.53, 7.71], [6.82, 0.04, 7.38], [4.54, 12.85, 9.77], [6.82, 4.82, 9.76], [4.54, 3.23, 9.79], [6.82, 3.21, 12.07], [4.54, 1.61, 12.07], [6.82, 0.0, 12.07], [4.54, 0.0, 14.34], [6.82, 4.82, 14.34], [4.54, 3.21, 14.34], [6.82, 3.21, 16.61], [4.54, 1.61, 16.61], [6.82, 0.0, 16.61], [4.54, 0.0, 18.88], [6.82, 4.82, 18.88], [4.54, 3.21, 18.88], [6.82, 3.21, 21.16], [4.54, 1.61, 21.16], [6.82, 0.0, 21.16], [4.55, 12.84, 23.46], [6.82, 4.82, 23.41], [4.55, 3.2, 23.4], [6.78, 3.22, 25.68], [4.55, 1.56, 25.68], [6.87, 0.04, 25.79], [4.55, 12.83, 27.97], [6.84, 4.79, 27.78], [4.53, 3.25, 27.96], [6.81, 9.63, 7.55], [4.54, 7.96, 7.71], [6.82, 6.47, 7.38], [4.54, 6.43, 9.77], [6.82, 11.25, 9.76], [4.54, 9.66, 9.79], [6.82, 9.64, 12.07], [4.54, 8.03, 12.07], [6.82, 6.43, 12.07], [4.54, 6.43, 14.34], [6.82, 11.25, 14.34], [4.54, 9.64, 14.34], [6.82, 9.64, 16.61], [4.54, 8.03, 16.61], [6.82, 6.43, 16.61], [4.54, 6.43, 18.88], [6.82, 11.25, 18.88], [4.54, 9.64, 18.88], [6.82, 9.64, 21.16], [4.54, 8.03, 21.16], [6.82, 6.43, 21.16], [4.55, 6.41, 23.42], [6.82, 11.27, 23.43], [4.54, 9.64, 23.42], [6.8, 9.67, 25.69], [4.54, 8.01, 25.65], [6.85, 6.47, 25.68], [4.55, 6.42, 27.89], [6.82, 11.22, 27.88], [4.53, 9.59, 27.97], [6.09, 2.39, 46.37], [7.85, 0.24, 46.29], [3.38, 0.24, 46.41], [0.65, 10.96, 46.08], [8.13, 0.24, 43.47], [0.93, 2.38, 43.25], [5.45, 2.38, 43.22], [2.81, 0.24, 43.06], [1.15, 2.38, 40.43], [3.03, 0.24, 40.2], [7.58, 0.24, 40.2], [4.92, 10.95, 39.96], [3.26, 0.24, 37.36], [5.15, 2.38, 37.13], [0.6, 2.38, 37.13], [7.03, 0.24, 36.89], [5.4, 2.39, 34.37], [7.29, 0.25, 34.14], [2.61, 0.25, 34.21], [0.04, 10.93, 33.83], [7.29, 0.2, 31.39], [0.23, 11.16, 30.97], [4.77, 11.07, 31.27], [2.22, 0.19, 31.09], [6.09, 6.67, 46.37], [7.85, 4.53, 46.29], [3.38, 4.53, 46.41], [0.65, 2.39, 46.08], [8.13, 4.53, 43.47], [0.93, 6.67, 43.25], [5.45, 6.67, 43.22], [2.81, 4.53, 43.06], [1.15, 6.67, 40.43], [3.03, 4.52, 40.2], [7.58, 4.52, 40.2], [4.92, 2.38, 39.96], [3.26, 4.53, 37.36], [5.15, 6.67, 37.13], [0.6, 6.67, 37.13], [7.03, 4.52, 36.89], [5.38, 6.67, 34.26], [7.26, 4.52, 33.95], [2.62, 4.51, 34.0], [9.11, 2.4, 33.78], [7.39, 4.44, 30.98], [0.2, 2.15, 30.68], [4.74, 2.24, 31.39], [2.11, 4.37, 30.54], [6.09, 10.96, 46.37], [7.85, 8.81, 46.29], [3.38, 8.81, 46.41], [0.65, 6.67, 46.08], [8.13, 8.81, 43.47], [0.93, 10.95, 43.25], [5.45, 10.95, 43.22], [2.81, 8.81, 43.06], [1.15, 10.95, 40.43], [3.03, 8.81, 40.2], [7.58, 8.81, 40.2], [4.92, 6.66, 39.96], [3.26, 8.81, 37.36], [5.15, 10.95, 37.13], [0.6, 10.95, 37.13], [7.03, 8.81, 36.89], [5.39, 10.94, 34.33], [7.25, 8.8, 33.95], [2.67, 8.8, 33.99], [0.04, 6.67, 33.69], [7.48, 8.91, 30.97], [0.28, 6.63, 30.82], [4.75, 6.58, 31.04], [2.04, 9.02, 30.32]], "largest_force_eV_per_A": 0.028}, "notes_on_the_results": {"warnings": ["The joined cell has next to no gap in r²SCAN, so the offsets depend on how the states there are filled."]}, "run_times": ["structure search with the learned potential PET-MAD and D3 (192 atoms): 167 s on 16 vCPUs (AMD EPYC).", "r²SCAN+rVV10 potentials and edges of a bulk crystal in our DFT code, 2 runs (3 to 4 atoms): 6 to 10 s each on 16 vCPUs (AMD EPYC).", "HSE06 band edges of a bulk crystal in our DFT code, 2 runs (3 to 4 atoms): 7 to 12 s each on 16 vCPUs (AMD EPYC).", "r²SCAN+rVV10 relaxation of a slab in our DFT code, 3 runs (72 to 192 atoms): 51 to 1,114 s each on 16 vCPUs (AMD EPYC, Intel Xeon).", "r²SCAN+rVV10 single point of a slab in our DFT code (192 atoms): 404 s on 60 vCPUs (Intel Xeon).", "r²SCAN+rVV10 single point of a slab in our DFT code, 2 runs (72 to 120 atoms): 66 to 277 s each on 16 vCPUs (AMD EPYC)."]}